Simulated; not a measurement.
{"material": "Cmcm Ta₃N₅(110) on I4/mmm BaO₂(001)", "family": "junctions of semiconductors and insulators", "design": {"substrate": "BaO2", "film": "Ta3N5", "fit": 1}, "method": "One abrupt interface between two stoichiometric slabs in vacuum, at 0 K, with the film strained to the substrate. Indices are on the axes of each space group's standard setting. Each crystal was relaxed beforehand in r²SCAN+rVV10 in VASP. The learned potential PET-MAD ranked its faces and endings, and with D3 chose the arrangement, and but for magnetic metals and some other magnets set the film's thinning and inner displacements and each slab's far face, which DFT holds as they are. r²SCAN+rVV10 in our DFT code (PAW, 480 eV, dipole correction) relaxed up to 6 Å on each side of the interface, and the same atoms of each slab alone, for up to three pairs of endings. The values are those of the pair with the highest work of separation less the cost of its two cuts, which is the potential's less what the bare slabs gain in DFT. Band edges are those of the unstrained bulk crystals in HSE06, plus any spin–orbit shift from r²SCAN in VASP, lined up by the atoms' potentials in each slab's middle, and followed to the interface along any field there.", "check_against_measurements": {"summary": "The valence offsets were compared with published measurements on 103 pairs, whatever face was measured, and the conduction offsets on 40, many of them derived from measured gaps. They were 0.91 and 0.93 eV off (root mean square). Half of the valence offsets were within 0.38 eV, but 19 missed by over 1 eV, and the worst by 3.9 eV. Sorted afterwards, those with a face that is said to be made neutral by a partly filled plane, or with a warning of a field, did no better than predicting no change, and those with a gap of over 6 eV were about 1.2 eV off. The work and the dipole are unchecked. About a fifth of the library was added after this comparison: most of its magnets, ordered alloys and semimetals, every crystal of over 24 atoms, and those with Pr, Nd or a noble gas.", "properties": {"valence offset": {"bar": "missed, with a mean error in a change of 0.92 eV, against a bar of 0.35 and 1.76 for predicting no change", "least_change_taken_as_resolved": "0.95 eV"}, "conduction offset": {"bar": "missed, with a mean error in a change of 0.70 eV, against a bar of 0.35 and 1.42 for predicting no change", "least_change_taken_as_resolved": "0.95 eV"}}}, "known_limit": "Our DFT code often warns that a k-mesh, which is shifted off Γ, lacks the crystal's symmetry. For 107 bulk crystals with that warning, the HSE06 gaps were within 0.1 eV of VASP's. Its effect on the slabs is untested.", "warnings": ["Nothing tests how far the two crystals would react in time, or whether this interface could be grown. Other faces, endings or oxygen contents can give very different values."], "caution": "Some of these results are doubtful; see the notes after them.", "substrate": {"formula": "BaO2", "space_group": "I4/mmm", "lattice_lengths_A": [3.79, 3.79, 6.813], "face": "(001)", "cells_in_the_ending": 1, "outer_planes_before_relaxing": "O, Ba at 0.7 Å, O at 1.5 Å", "on_the_relaxed_bare_face": "each element's outermost atom lies at a depth of 0.0 Å for O and 0.8 Å for Ba", "hse06_gap_eV": 3.86, "r2scan_rvv10_gap_without_spin_orbit_coupling_eV": 2.68, "spin_orbit_coupling_included": true, "bare_ionisation_energy_eV": 5.54, "bare_electron_affinity_eV": 1.68}, "film": {"formula": "Ta3N5", "space_group": "Cmcm", "lattice_lengths_A": [3.874, 10.24, 10.272], "face": "(110)", "cells_in_the_ending": 1, "outer_planes_before_relaxing": "N₃, Ta₃ at 0.6 Å, N₂ at 0.9 Å, N₂ at 1.3 Å", "on_the_relaxed_bare_face": "each element's outermost atom lies at a depth of 0.0 Å for N and 0.5 Å for Ta", "note": "The lattice lengths are the unstrained crystal's, and the bare levels the strained film's.", "hse06_gap_eV": 2.24, "r2scan_rvv10_gap_without_spin_orbit_coupling_eV": 1.58, "spin_orbit_coupling_included": true, "bare_ionisation_energy_eV": 6.14, "bare_electron_affinity_eV": 3.91}, "fit": "1 cell of Ta₃N₅(110) on 4 of BaO₂(001), with [1-10] along [110], in 57.5 Å² and 184 atoms; the film is strained by +4.4% and −2.1% in the plane and −0.5% along its normal", "values": {"valence_offset_eV": 0.56, "conduction_offset_eV": -1.06, "work_of_separation_J_per_m2": 0.77, "shortest_distance_across_A": 1.82, "interface_dipole_eV": 1.17, "alignment": "straddling (type I), with the lower conduction edge in Ta₃N₅ and the higher valence edge in Ta₃N₅"}, "standard_errors": {}, "definitions": {"valence_offset_eV": "The film's valence edge less the substrate's.", "conduction_offset_eV": "The film's conduction edge less the substrate's.", "work_of_separation_J_per_m2": "The energy to part the interface into two relaxed slabs, with the film still strained.", "shortest_distance_across_A": "The shortest distance between an atom of the substrate and one of the film.", "interface_dipole_eV": "How far joining raises the film's levels against the substrate's, from where a common vacuum level puts them."}, "search": ["the learned potential PET-MAD, with D3's dispersion, relaxed 32 placings, and has a work of separation of 1.10 J/m² for this one", "BaO₂ ends, before relaxing and in one cell of its face, in O, Ba at 0.7 Å, O at 1.5 Å", "Ta₃N₅ ends, before relaxing and in one cell of its face, in N₃, Ta₃ at 0.6 Å, N₂ at 0.9 Å, N₂ at 1.3 Å"], "other_endings": [], "bonding": "shortest distance across 1.82 Å (Ta–O, the film's atom first); contacts within 1.17 times their covalent radii and 0.7 Å of both atoms' shortest: Ta–O 3.5 per nm² at 1.82–2.04 Å, N–Ba 3.5 per nm² at 2.84–3.21 Å, Ta–Ba 1.7 per nm² at 3.71 Å", "structure": {"cell_A": [[3.79, 3.79, 0.0], [-7.581, 7.581, 0.0], [0.0, 0.0, 57.6]], "symbols": "O Ba O O Ba O O Ba O O Ba O O Ba O O Ba O O Ba O O Ba O O Ba O O Ba O O Ba O O Ba O O Ba O O Ba O O Ba O O Ba O O Ba O O Ba O O Ba O O Ba O O Ba O O Ba O O Ba O O Ba O N N N Ta Ta Ta N N N N Ta Ta Ta N N N N N N Ta Ta Ta N N N N Ta Ta Ta N N N N N N Ta Ta Ta N N N N Ta Ta Ta N N N N N N Ta Ta Ta N N N N Ta Ta Ta N N N N N N Ta Ta Ta N N N N Ta Ta Ta N N N N N N Ta Ta Ta N N N N Ta Ta Ta N N N N N N Ta Ta Ta N N N N Ta Ta Ta N N N", "substrate_atoms": 72, "positions_from_the_learned_potential_A": [[-0.0, 7.57, 6.55], [-1.9, 5.67, 7.31], [-0.01, 7.57, 8.04], [-1.9, 5.69, 9.95], [-0.0, 7.57, 10.69], [-1.9, 5.69, 11.43], [-0.0, 7.58, 13.34], [-1.9, 5.69, 14.09], [-3.79, 3.79, 14.83], [-1.9, 5.69, 16.75], [-3.79, 3.79, 17.49], [-1.9, 5.69, 18.24], [-0.0, 7.58, 20.16], [-1.91, 5.69, 20.86], [-0.0, 7.57, 21.64], [-1.86, 5.54, 24.6], [-0.02, 7.47, 24.91], [-2.65, 5.94, 25.76], [-3.79, 7.57, 6.55], [-1.9, 9.46, 7.31], [-3.8, 7.57, 8.04], [-1.9, 9.48, 9.95], [-3.79, 7.57, 10.69], [-5.69, 5.69, 11.43], [-3.79, 7.58, 13.34], [-5.69, 5.69, 14.09], [-3.79, 7.58, 14.83], [-1.9, 9.48, 16.75], [-3.79, 7.58, 17.49], [-5.69, 5.69, 18.24], [-3.79, 7.58, 20.16], [-1.91, 9.47, 20.97], [-3.74, 7.52, 21.62], [-1.85, 9.37, 23.53], [-3.97, 7.7, 24.28], [-1.98, 9.4, 24.99], [-3.79, 11.36, 6.55], [-5.69, 9.46, 7.31], [-3.8, 11.36, 8.04], [1.89, 1.9, 9.95], [-3.79, 11.36, 10.69], [1.9, 1.9, 11.43], [3.79, 3.79, 13.34], [1.9, 1.9, 14.09], [0.0, 0.0, 14.83], [1.9, 1.9, 16.75], [0.0, 0.0, 17.49], [1.9, 1.9, 18.24], [3.79, 3.79, 20.16], [-5.67, 9.48, 20.98], [0.02, 0.02, 21.63], [1.91, 2.03, 23.42], [-3.78, 11.31, 24.43], [-5.67, 8.7, 25.92], [-0.0, 3.78, 6.55], [1.89, 5.67, 7.31], [-0.01, 3.78, 8.04], [1.89, 5.69, 9.95], [-0.0, 3.78, 10.69], [-1.9, 1.9, 11.43], [-0.0, 3.79, 13.34], [-1.9, 1.9, 14.09], [0.0, 3.79, 14.83], [1.9, 5.69, 16.75], [0.0, 3.79, 17.49], [-1.9, 1.9, 18.24], [-0.0, 3.79, 20.16], [1.9, 5.68, 20.95], [-0.07, 3.87, 21.62], [-1.99, 2.03, 23.54], [0.22, 3.58, 24.24], [-1.8, 1.87, 24.98], [-3.52, 5.28, 51.05], [-6.17, 7.92, 51.05], [-0.58, 3.28, 50.75], [-4.27, 7.18, 50.52], [1.27, 2.31, 50.38], [-1.56, 5.13, 50.38], [-2.23, 7.29, 50.2], [-4.15, 9.21, 50.19], [0.2, 6.1, 49.89], [2.23, 4.06, 49.88], [-3.49, 10.85, 49.58], [-0.6, 7.95, 49.58], [-1.66, 2.2, 49.33], [-5.1, 6.35, 49.05], [-2.15, 4.38, 48.8], [0.51, 1.71, 48.8], [-0.81, 7.99, 47.48], [-3.45, 10.64, 47.48], [-1.68, 2.2, 47.24], [-5.19, 6.25, 47.03], [0.46, 1.41, 46.82], [-2.45, 4.32, 46.82], [-3.21, 6.23, 46.46], [-5.22, 8.23, 46.46], [-0.79, 5.09, 46.19], [1.23, 3.07, 46.18], [-4.44, 9.89, 45.87], [-1.55, 7.01, 45.87], [1.19, 5.06, 45.66], [-2.34, 9.11, 45.52], [-3.18, 3.33, 45.26], [-0.54, 0.69, 45.26], [-1.76, 7.04, 43.86], [-4.4, 9.68, 43.86], [1.19, 5.05, 43.6], [-2.35, 9.1, 43.46], [3.29, 4.27, 43.25], [0.4, 7.15, 43.25], [-4.15, 5.28, 42.93], [-6.17, 7.3, 42.93], [-1.74, 4.14, 42.59], [0.28, 2.12, 42.58], [-5.39, 8.94, 42.26], [-2.5, 6.06, 42.26], [0.24, 4.11, 42.05], [-3.29, 8.16, 41.91], [-0.34, 6.17, 41.65], [2.3, 3.53, 41.65], [-2.71, 6.1, 40.25], [-5.35, 8.73, 40.25], [0.24, 4.11, 40.0], [-3.29, 8.15, 39.86], [2.34, 3.32, 39.65], [-0.55, 6.2, 39.64], [-1.31, 8.12, 39.32], [-3.33, 10.14, 39.33], [-2.69, 3.19, 38.98], [-0.67, 1.17, 38.97], [-6.34, 7.99, 38.66], [-3.45, 5.11, 38.66], [-0.7, 3.17, 38.45], [-4.24, 7.21, 38.31], [-1.28, 5.22, 38.05], [1.35, 2.59, 38.05], [-3.66, 5.15, 36.65], [-6.3, 7.78, 36.65], [-0.71, 3.16, 36.39], [-4.24, 7.2, 36.25], [1.39, 2.38, 36.04], [-1.49, 5.25, 36.04], [-2.26, 7.18, 35.72], [-4.28, 9.19, 35.72], [0.16, 6.03, 35.38], [2.17, 4.01, 35.37], [-3.5, 10.83, 35.05], [-0.61, 7.95, 35.05], [-1.65, 2.22, 34.84], [-5.19, 6.26, 34.7], [-2.23, 4.27, 34.44], [0.4, 1.64, 34.44], [-0.81, 7.99, 33.04], [-3.46, 10.62, 33.04], [-1.66, 2.21, 32.79], [-5.19, 6.25, 32.65], [0.44, 1.43, 32.44], [-2.44, 4.3, 32.43], [-3.2, 6.22, 32.13], [-5.23, 8.24, 32.12], [-0.79, 5.08, 31.84], [1.21, 3.07, 31.84], [-4.42, 9.88, 31.4], [-1.57, 7.03, 31.42], [1.17, 5.03, 31.33], [-2.36, 9.07, 31.11], [-3.21, 3.34, 30.85], [-0.55, 0.66, 30.87], [-1.78, 6.97, 29.44], [-4.42, 9.68, 29.45], [1.12, 4.99, 29.35], [-2.44, 9.05, 28.93], [3.28, 4.21, 28.77], [0.38, 7.17, 28.77], [-4.19, 5.22, 28.36], [-6.24, 7.24, 28.38], [-1.78, 4.08, 28.11], [0.23, 2.12, 28.27], [-5.44, 8.93, 27.72], [-2.48, 6.1, 27.79], [0.31, 4.15, 27.88], [-3.41, 8.01, 27.59], [-0.31, 6.04, 27.28], [2.14, 3.61, 27.23]], "relaxed_positions_A": [[-0.0, 7.57, 6.55], [-1.9, 5.67, 7.31], [-0.01, 7.57, 8.04], [-1.9, 5.69, 9.95], [-0.0, 7.57, 10.69], [-1.9, 5.69, 11.43], [0.0, 7.58, 13.34], [-1.9, 5.69, 14.09], [-3.79, 3.79, 14.83], [-1.9, 5.69, 16.75], [-3.79, 3.79, 17.49], [-1.9, 5.69, 18.24], [0.0, 7.58, 20.16], [-1.91, 5.69, 20.84], [-0.01, 7.58, 21.64], [-1.87, 5.51, 24.54], [-0.05, 7.49, 24.82], [-2.64, 5.9, 25.71], [-3.79, 7.57, 6.55], [-1.9, 9.46, 7.31], [-3.8, 7.57, 8.04], [-1.9, 9.48, 9.95], [-3.79, 7.57, 10.69], [-5.69, 5.69, 11.43], [-3.79, 7.58, 13.34], [-5.69, 5.69, 14.09], [-3.79, 7.58, 14.83], [-1.9, 9.48, 16.75], [-3.79, 7.58, 17.49], [-5.69, 5.69, 18.24], [-3.79, 7.58, 20.16], [-1.91, 9.47, 20.92], [-3.75, 7.51, 21.63], [-1.85, 9.36, 23.55], [-3.96, 7.67, 24.25], [-1.99, 9.39, 25.0], [-3.79, 11.36, 6.55], [-5.69, 9.46, 7.31], [-3.8, 11.36, 8.04], [1.89, 1.9, 9.95], [-3.79, 11.36, 10.69], [1.9, 1.9, 11.43], [3.79, 3.79, 13.34], [1.9, 1.9, 14.09], [0.0, 0.0, 14.83], [1.9, 1.9, 16.75], [0.0, 0.0, 17.49], [1.9, 1.9, 18.24], [3.79, 3.79, 20.16], [-5.68, 9.48, 20.95], [0.03, 0.02, 21.62], [1.94, 2.06, 23.42], [-3.81, 11.32, 24.43], [-5.65, 8.66, 25.89], [-0.0, 3.78, 6.55], [1.89, 5.67, 7.31], [-0.01, 3.78, 8.04], [1.89, 5.69, 9.95], [-0.0, 3.78, 10.69], [-1.9, 1.9, 11.43], [0.0, 3.79, 13.34], [-1.9, 1.9, 14.09], [0.0, 3.79, 14.83], [1.9, 5.69, 16.75], [0.0, 3.79, 17.49], [-1.9, 1.9, 18.24], [0.0, 3.79, 20.16], [1.9, 5.68, 20.92], [-0.08, 3.86, 21.63], [-1.95, 1.97, 23.53], [0.16, 3.6, 24.2], [-1.85, 1.85, 24.99], [-3.51, 5.27, 51.02], [-6.16, 7.91, 51.02], [-0.57, 3.27, 50.72], [-4.26, 7.17, 50.49], [1.28, 2.3, 50.35], [-1.55, 5.12, 50.35], [-2.23, 7.28, 50.17], [-4.14, 9.2, 50.17], [0.21, 6.09, 49.86], [2.24, 4.05, 49.86], [-3.48, 10.84, 49.55], [-0.59, 7.94, 49.55], [-1.65, 2.19, 49.31], [-5.09, 6.34, 49.02], [-2.14, 4.37, 48.78], [0.52, 1.7, 48.78], [-0.8, 7.98, 47.45], [-3.44, 10.63, 47.45], [-1.67, 2.19, 47.21], [-5.19, 6.24, 47.0], [0.46, 1.4, 46.79], [-2.44, 4.31, 46.79], [-3.2, 6.22, 46.44], [-5.21, 8.22, 46.44], [-0.78, 5.08, 46.16], [1.24, 3.06, 46.15], [-4.43, 9.88, 45.84], [-1.55, 7.0, 45.84], [1.2, 5.05, 45.63], [-2.33, 9.1, 45.49], [-3.17, 3.32, 45.23], [-0.53, 0.68, 45.23], [-1.75, 7.03, 43.83], [-4.39, 9.67, 43.83], [1.2, 5.04, 43.58], [-2.34, 9.09, 43.44], [3.29, 4.26, 43.22], [0.41, 7.14, 43.22], [-4.14, 5.27, 42.9], [-6.16, 7.29, 42.91], [-1.73, 4.13, 42.56], [0.29, 2.11, 42.55], [-5.38, 8.93, 42.24], [-2.49, 6.05, 42.24], [0.25, 4.1, 42.03], [-3.28, 8.15, 41.89], [-0.33, 6.16, 41.62], [2.31, 3.52, 41.63], [-2.7, 6.09, 40.23], [-5.34, 8.72, 40.23], [0.25, 4.1, 39.97], [-3.29, 8.14, 39.83], [2.35, 3.31, 39.62], [-0.54, 6.19, 39.62], [-1.3, 8.11, 39.3], [-3.32, 10.13, 39.3], [-2.68, 3.18, 38.95], [-0.66, 1.16, 38.94], [-6.33, 7.98, 38.63], [-3.44, 5.1, 38.63], [-0.7, 3.16, 38.42], [-4.23, 7.2, 38.28], [-1.28, 5.21, 38.02], [1.36, 2.58, 38.02], [-3.65, 5.14, 36.62], [-6.29, 7.77, 36.62], [-0.7, 3.15, 36.37], [-4.23, 7.19, 36.23], [1.4, 2.37, 36.01], [-1.49, 5.24, 36.01], [-2.25, 7.16, 35.69], [-4.27, 9.18, 35.7], [0.16, 6.02, 35.35], [2.18, 4.0, 35.34], [-3.49, 10.82, 35.03], [-0.6, 7.94, 35.03], [-1.64, 2.21, 34.82], [-5.18, 6.25, 34.68], [-2.22, 4.26, 34.41], [0.41, 1.63, 34.42], [-0.81, 7.98, 33.02], [-3.45, 10.61, 33.02], [-1.65, 2.2, 32.76], [-5.18, 6.24, 32.62], [0.45, 1.42, 32.41], [-2.43, 4.29, 32.41], [-3.2, 6.22, 32.08], [-5.21, 8.23, 32.08], [-0.79, 5.09, 31.79], [1.23, 3.06, 31.78], [-4.42, 9.88, 31.4], [-1.55, 7.01, 31.4], [1.18, 5.03, 31.31], [-2.33, 9.07, 31.06], [-3.18, 3.34, 30.81], [-0.53, 0.67, 30.82], [-1.76, 6.98, 29.4], [-4.41, 9.69, 29.4], [1.18, 5.01, 29.32], [-2.4, 9.07, 28.96], [3.3, 4.23, 28.78], [0.41, 7.21, 28.76], [-4.16, 5.26, 28.36], [-6.19, 7.26, 28.41], [-1.73, 4.07, 28.08], [0.24, 2.11, 28.19], [-5.42, 8.92, 27.68], [-2.52, 6.19, 27.73], [0.33, 4.2, 27.85], [-3.37, 8.02, 27.56], [-0.29, 6.05, 27.25], [2.15, 3.61, 27.21]], "largest_force_eV_per_A": 0.069}, "notes_on_the_results": {"warnings": ["The joined cell has next to no gap in r²SCAN, so the offsets depend on how the states there are filled.", "The crystals have begun to react or mix, and the values include that. These atoms have lost at least half of their shortest bonds to their own crystal, and are bonded to the other: 1 O of BaO₂ (from O to Ta)."]}, "run_times": ["structure search with the learned potential PET-MAD and D3 (184 atoms): 443 s on 16 vCPUs (AMD EPYC).", "r²SCAN+rVV10 potentials and edges of a bulk crystal in our DFT code, 2 runs (3 to 16 atoms): 4 to 6 s each on 16 vCPUs (AMD EPYC, Intel Xeon).", "HSE06 band edges of a bulk crystal in our DFT code, 2 runs (3 to 16 atoms): 8 to 13 s each on 16 vCPUs (AMD EPYC).", "r²SCAN+rVV10 relaxation of a slab in our DFT code, 3 runs (72 to 184 atoms): 35 to 1,155 s each on 16 vCPUs (AMD EPYC, Intel Xeon).", "r²SCAN+rVV10 single point of a slab in our DFT code, 3 runs (72 to 184 atoms): 19 to 151 s each on 16 vCPUs (AMD EPYC, Intel Xeon)."]}